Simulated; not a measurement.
{"series": "Pairs of a vacancy of O with a defect on a site of Zn in wurtzite ZnO, at the charge -1", "what_changes": "the partner", "about": "These values are gathered from the members' own records, and the series may have further members that aren't given here. A pair of members is compared in the methods that have both. The methods disagree on it if two put it in opposite orders, each by more than any stated margin, and it's otherwise too close to tell if one is within that margin. Signs are counted likewise. A percentage is null where the mean size is within the margin. Agreement between methods doesn't show that they're right.", "quantities": [{"quantity": "the relaxation volume with the Fermi level tied to the valence band's edge, in Å³", "methods_and_checks": ["Plane-wave PAW DFT, from supercells' stresses, with each method on its own lattice. Against measurements, and as a share of their mean size, HSE06 missed the volumes of 12 dopants in Si, Ge, GaAs and diamond by 20% on average, the pressure shifts of 16 levels in Si, Ge, GaAs and InP by 19%, and the traceless dipoles of 6 defects in Si and diamond by 26%, with every clear sign right. Most of those levels' shifts are largely the band's own. No other host was checked, and so no oxide or nitride."], "members": [{"member": "Ag on a site of Zn", "HSE06": -3.1, "DD-r²SCAN": -3.7, "r²SCAN": -4.4, "HSEsol": -4.0}, {"member": "Cu on a site of Zn", "HSE06": -10.6, "DD-r²SCAN": -11.3, "r²SCAN": -12.8, "HSEsol": -11.3}, {"member": "Li on a site of Zn", "HSE06": -9.4, "DD-r²SCAN": -9.9, "r²SCAN": -11.3}, {"member": "Na on a site of Zn", "HSE06": -2.9, "DD-r²SCAN": -3.6, "r²SCAN": -4.9}], "agreement": {"margin": 0.7, "all methods": {"on_each_member's_sign": {"agree": 4, "disagree": 0}, "on_each_pair's_order": {"agree": 5, "disagree": 0, "too_close_to_tell": 1}}, "DD-r²SCAN against HSE06": {"on_each_member's_sign": {"agree": 4, "disagree": 0}, "on_each_pair's_order": {"agree": 5, "disagree": 0, "too_close_to_tell": 1}, "mean_difference": -0.625, "mean_absolute_difference_as_percent_of_the_mean_size": 9.6, "mean_absolute_difference_in_changes_between_members_as_percent_of_their_mean_size": 2.4}, "r²SCAN against HSE06": {"on_each_member's_sign": {"agree": 4, "disagree": 0}, "on_each_pair's_order": {"agree": 5, "disagree": 0, "too_close_to_tell": 1}, "mean_difference": -1.85, "mean_absolute_difference_as_percent_of_the_mean_size": 28.5, "mean_absolute_difference_in_changes_between_members_as_percent_of_their_mean_size": 9.5}, "HSEsol against HSE06": {"on_each_member's_sign": {"agree": 2, "disagree": 0}, "on_each_pair's_order": {"agree": 1, "disagree": 0}, "mean_difference": -0.8, "mean_absolute_difference_as_percent_of_the_mean_size": 11.7, "mean_absolute_difference_in_changes_between_members_as_percent_of_their_mean_size": 2.7}}}]}